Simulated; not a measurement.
{"series": "The (100) films of Mo (bcc), with F on the upper face", "what_changes": "the thickness", "about": "These values are gathered from the members' own records, and the series may have further members that aren't given here. A pair of members is compared in the methods that have both. The methods disagree on it if two put it in opposite orders, each by more than any stated margin, and it's otherwise too close to tell if one is within that margin. Signs are counted likewise. A percentage is null where the mean size is within the margin. Agreement between methods doesn't show that they're right.", "quantities": [{"quantity": "the ballistic conductance per area along [001], in 1/(fΩ m²)", "methods_and_checks": ["Plane-wave DFT in VASP, for perfect, free-standing cuts through the crystal, relaxed in r²SCAN, and scaled to each other method's lattice. The cover has one atom in each repeat of the bare film, or 10.1 per nm². It's perfectly ordered, so it changes the bands but scatters nothing. Its atoms lie 3.2 Å apart, in rows that are 3.2 Å apart and run at 0° to [001] and 45° to [011]. Sizes are nominal. The ballistic conductance counts the open channels at 300 K, and isn't a resistivity. It hasn't been checked against measurements."], "members": [{"member": "0.63 nm, of Mo4F", "note": "Of the bare film. It has moments in r²SCAN, unlike the bulk in these runs. r²SCAN tends to overestimate a metal's moments, so they may be too large or spurious. Of the bare film. The methods differ by over half on the largest moment, which is part of their spread.", "r²SCAN": 0.841, "PBEsol": 0.888, "RPBE": 0.85}, {"member": "1.10 nm, of Mo7F", "note": "The largest moment in r²SCAN was 0.49 μB in the relaxation, and 0.00 μB in a final run from those moments, with a narrower smearing and denser k-points, so the moments are unsure. In r²SCAN a start from larger moments didn't settle or gave no result. Of the bare film. It has moments in r²SCAN, unlike the bulk in these runs. r²SCAN tends to overestimate a metal's moments, so they may be too large or spurious. Of the bare film. The methods differ by over half on the largest moment, which is part of their spread.", "r²SCAN": 0.931, "PBEsol": 0.959, "RPBE": 0.921}], "agreement": {"margin": 0.04, "all methods": {"on_each_member's_sign": {"agree": 2, "disagree": 0}, "on_each_pair's_order": {"agree": 1, "disagree": 0}}, "PBEsol against r²SCAN": {"on_each_member's_sign": {"agree": 2, "disagree": 0}, "on_each_pair's_order": {"agree": 1, "disagree": 0}, "mean_difference": 0.0375, "mean_absolute_difference_as_percent_of_the_mean_size": 4.2, "mean_absolute_difference_in_changes_between_members_as_percent_of_their_mean_size": 21.1}, "RPBE against r²SCAN": {"on_each_member's_sign": {"agree": 2, "disagree": 0}, "on_each_pair's_order": {"agree": 1, "disagree": 0}, "mean_difference": -0.0005, "mean_absolute_difference_as_percent_of_the_mean_size": 1.1, "mean_absolute_difference_in_changes_between_members_as_percent_of_their_mean_size": 21.1}}}, {"quantity": "the ballistic conductance per area along [011], in 1/(fΩ m²)", "methods_and_checks": ["Plane-wave DFT in VASP, for perfect, free-standing cuts through the crystal, relaxed in r²SCAN, and scaled to each other method's lattice. The cover has one atom in each repeat of the bare film, or 10.1 per nm². It's perfectly ordered, so it changes the bands but scatters nothing. Its atoms lie 3.2 Å apart, in rows that are 3.2 Å apart and run at 0° to [001] and 45° to [011]. Sizes are nominal. The ballistic conductance counts the open channels at 300 K, and isn't a resistivity. It hasn't been checked against measurements."], "members": [{"member": "0.63 nm, of Mo4F", "note": "Of the bare film. It has moments in r²SCAN, unlike the bulk in these runs. r²SCAN tends to overestimate a metal's moments, so they may be too large or spurious. Of the bare film. The methods differ by over half on the largest moment, which is part of their spread.", "r²SCAN": 0.768, "PBEsol": 0.783, "RPBE": 0.759}, {"member": "1.10 nm, of Mo7F", "note": "The largest moment in r²SCAN was 0.49 μB in the relaxation, and 0.00 μB in a final run from those moments, with a narrower smearing and denser k-points, so the moments are unsure. In r²SCAN a start from larger moments didn't settle or gave no result. Of the bare film. It has moments in r²SCAN, unlike the bulk in these runs. r²SCAN tends to overestimate a metal's moments, so they may be too large or spurious. Of the bare film. The methods differ by over half on the largest moment, which is part of their spread.", "r²SCAN": 0.814, "PBEsol": 0.873, "RPBE": 0.818}], "agreement": {"margin": 0.03, "all methods": {"on_each_member's_sign": {"agree": 2, "disagree": 0}, "on_each_pair's_order": {"agree": 1, "disagree": 0}}, "PBEsol against r²SCAN": {"on_each_member's_sign": {"agree": 2, "disagree": 0}, "on_each_pair's_order": {"agree": 1, "disagree": 0}, "mean_difference": 0.037, "mean_absolute_difference_as_percent_of_the_mean_size": 4.7, "mean_absolute_difference_in_changes_between_members_as_percent_of_their_mean_size": 95.7}, "RPBE against r²SCAN": {"on_each_member's_sign": {"agree": 2, "disagree": 0}, "on_each_pair's_order": {"agree": 1, "disagree": 0}, "mean_difference": -0.0025, "mean_absolute_difference_as_percent_of_the_mean_size": 0.8, "mean_absolute_difference_in_changes_between_members_as_percent_of_their_mean_size": 28.3}}}, {"quantity": "the adsorption energy over half a molecule, in eV", "methods_and_checks": ["Plane-wave DFT in VASP, for perfect, free-standing cuts through the crystal, relaxed in r²SCAN, and scaled to each other method's lattice. The cover has one atom in each repeat of the bare film, or 10.1 per nm². It's perfectly ordered, so it changes the bands but scatters nothing. Its atoms lie 3.2 Å apart, in rows that are 3.2 Å apart and run at 0° to [001] and 45° to [011]. Sizes are nominal. The ballistic conductance counts the open channels at 300 K, and isn't a resistivity. It hasn't been checked against measurements."], "members": [{"member": "0.63 nm, of Mo4F", "note": "Of the bare film. It has moments in r²SCAN, unlike the bulk in these runs. r²SCAN tends to overestimate a metal's moments, so they may be too large or spurious. Of the bare film. The methods differ by over half on the largest moment, which is part of their spread.", "r²SCAN": -4.55, "PBEsol": -4.33, "RPBE": -4.02}, {"member": "1.10 nm, of Mo7F", "note": "The largest moment in r²SCAN was 0.49 μB in the relaxation, and 0.00 μB in a final run from those moments, with a narrower smearing and denser k-points, so the moments are unsure. In r²SCAN a start from larger moments didn't settle or gave no result. Of the bare film. It has moments in r²SCAN, unlike the bulk in these runs. r²SCAN tends to overestimate a metal's moments, so they may be too large or spurious. Of the bare film. The methods differ by over half on the largest moment, which is part of their spread.", "r²SCAN": -4.57, "PBEsol": -4.33, "RPBE": -4.02}], "agreement": {"margin": 0.03, "all methods": {"on_each_member's_sign": {"agree": 2, "disagree": 0}, "on_each_pair's_order": {"agree": 0, "disagree": 0, "too_close_to_tell": 1}}, "PBEsol against r²SCAN": {"on_each_member's_sign": {"agree": 2, "disagree": 0}, "on_each_pair's_order": {"agree": 0, "disagree": 0, "too_close_to_tell": 1}, "mean_difference": 0.23, "mean_absolute_difference_as_percent_of_the_mean_size": 5.0, "mean_absolute_difference_in_changes_between_members_as_percent_of_their_mean_size": null}, "RPBE against r²SCAN": {"on_each_member's_sign": {"agree": 2, "disagree": 0}, "on_each_pair's_order": {"agree": 0, "disagree": 0, "too_close_to_tell": 1}, "mean_difference": 0.54, "mean_absolute_difference_as_percent_of_the_mean_size": 11.8, "mean_absolute_difference_in_changes_between_members_as_percent_of_their_mean_size": null}}}]}